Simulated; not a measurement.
{"series": "Diffusion of Re along interfaces of Cu (fcc)", "what_changes": "the liner or cap", "about": "These values are gathered from the members' own records, and the series may have further members that aren't given here. A pair of members is compared in the methods that have both. The methods disagree on it if two put it in opposite orders, each by more than any stated margin, and it's otherwise too close to tell if one is within that margin. Signs are counted likewise. A percentage is null where the mean size is within the margin. Agreement between methods doesn't show that they're right.", "quantities": [{"quantity": "activation energy in the easiest direction, in eV", "methods_and_checks": ["r²SCAN forms and saddles in the DFT code, from a learned potential's search, with the other methods as single points on those structures, scaled to their own lattices. They're at 0 K, with one defect in a small periodic cell. Each activation energy counts from the lowest state in its own cell, so an interface that binds the mover can have a higher one than the crystal and still carry more. H, B, C, N and O were made to travel only as interstitials. Guests weren't tried inside the liner or cap. This sort missed its lab check, of activation energies along wires' interfaces. Differences between liners or caps were off by 0.39 eV, or 128% of their measured size. Real liners and caps are often amorphous, and ours are crystals."], "members": [{"member": "coincidence interface of Cu(111) with N-terminated TiN(111)", "note": "For Re on a site, at the interface: in its lowest form the two sides have sheared by 0.5 Å, which one defect couldn't do to a wide interface, so its energy depends on the cell's coverage. For Re in place of Cu, with one Cu vacancy, at the interface: in this narrow cell it can travel through its periodic image, by a closed row of displaced atoms or by leaving a part of itself behind, which is no lone defect's route. Such forms, and the hops whose proposed paths do so, were set aside. For Re in place of Cu, with one Cu vacancy, at the interface: in its lowest form the two sides have sheared by 0.4 Å, which one defect couldn't do to a wide interface, so its energy depends on the cell's coverage.", "r²SCAN": 2.25, "PBEsol": 2.6, "RPBE": 2.36}, {"member": "coincidence interface of Cu(111) with N-terminated WC-type TaN(0001)", "note": "For Re in place of Cu, with one Cu vacancy, at the interface: in this narrow cell it can travel through its periodic image, by a closed row of displaced atoms or by leaving a part of itself behind, which is no lone defect's route. Such forms, and the hops whose proposed paths do so, were set aside. For Re in place of Cu, with one Cu vacancy, at the interface: in its lowest form the two sides have sheared by 0.4 Å, which one defect couldn't do to a wide interface, so its energy depends on the cell's coverage.", "r²SCAN": 2.25, "PBEsol": 2.5, "RPBE": 1.9}, {"member": "coincidence interface of Cu(111) with Si-terminated 3C-SiC(111)", "note": "For Re in place of Cu, with one Cu vacancy, at the interface: in this narrow cell it can travel through its periodic image, by a closed row of displaced atoms or by leaving a part of itself behind, which is no lone defect's route. Such forms, and the hops whose proposed paths do so, were set aside. ", "r²SCAN": 3.26, "PBEsol": 3.37, "RPBE": 3.04}, {"member": "coincidence interface of Cu(111) with Ta-terminated WC-type TaN(0001)", "note": "For Re in place of Cu, with one Cu vacancy, at the interface: its highest hop along [-101] moves 3 atoms at once, by 6.8 Å in all, in a cell only 8.8 Å wide, so its barrier may depend on that width. For Re as an interstitial, or on a site beside an interstitial Cu atom, at the interface: in this narrow cell its displaced atoms can form a row that closes on its own image, which is no lone defect. Such forms were set aside, with the hops whose proposed paths pass them, though one such form lies 1.77 eV lower in r²SCAN, at the relaxations' settings. For Re as an interstitial, or on a site beside an interstitial Cu atom, at the interface: the host can rebuild around it into a structure that is 1.69 eV lower in r²SCAN, at the relaxations' settings. That was set aside, so its forms here are only metastable, and a route through rebuilt ones might have a lower top.", "r²SCAN": 1.57, "PBEsol": 1.69, "RPBE": 1.45}, {"member": "coincidence interface of Cu(111) with Ti-terminated TiN(111)", "note": "For Re as an interstitial, or on a site beside an interstitial Cu atom, at the interface: in this narrow cell its displaced atoms can form a row that closes on its own image, which is no lone defect. Such forms were set aside, with the hops whose proposed paths pass them, though one such form lies 2.02 eV lower in r²SCAN, at the relaxations' settings. For Re as an interstitial, or on a site beside an interstitial Cu atom, at the interface: the host can rebuild around it into a structure that is 1.98 eV lower in r²SCAN, at the relaxations' settings. That was set aside, so its forms here are only metastable, and a route through rebuilt ones might have a lower top.", "r²SCAN": 1.77, "PBEsol": 1.86, "RPBE": 1.65}, {"member": "coincidence interface of Cu(111) with bcc Ta(110)", "note": "For Re in place of Cu, with one Cu vacancy, at the interface: in this narrow cell it can travel through its periodic image, by a closed row of displaced atoms or by leaving a part of itself behind, which is no lone defect's route. Such forms, and the hops whose proposed paths do so, were set aside. For Re in place of Cu, with one Cu vacancy, at the interface: at its highest point in either direction the two sides have sheared by 0.5 Å, which one defect couldn't do to a wide interface, so that barrier may depend on the cell's width.", "r²SCAN": 2.06, "PBEsol": 2.16, "RPBE": 1.9}, {"member": "coincidence interface of Cu(111) with β-Si3N4(0001)", "note": "For Re in place of Cu, with one Cu vacancy, at the interface: at its highest point in either direction the two sides have sheared by 0.4 Å, which one defect couldn't do to a wide interface, so that barrier may depend on the cell's width.", "r²SCAN": 2.23, "PBEsol": 2.29, "RPBE": 1.77}], "agreement": {"margin": 0.05, "all methods": {"on_each_member's_sign": {"agree": 7, "disagree": 0}, "on_each_pair's_order": {"agree": 16, "disagree": 1, "too_close_to_tell": 4}}, "PBEsol against r²SCAN": {"on_each_member's_sign": {"agree": 7, "disagree": 0}, "on_each_pair's_order": {"agree": 18, "disagree": 0, "too_close_to_tell": 3}, "mean_difference": 0.154, "mean_absolute_difference_as_percent_of_the_mean_size": 7.0, "mean_absolute_difference_in_changes_between_members_as_percent_of_their_mean_size": 19.5}, "RPBE against r²SCAN": {"on_each_member's_sign": {"agree": 7, "disagree": 0}, "on_each_pair's_order": {"agree": 16, "disagree": 1, "too_close_to_tell": 4}, "mean_difference": -0.189, "mean_absolute_difference_as_percent_of_the_mean_size": 10.0, "mean_absolute_difference_in_changes_between_members_as_percent_of_their_mean_size": 36.5}}}, {"quantity": "segregation energy of the lowest state, in eV (negative where it's bound)", "methods_and_checks": ["r²SCAN forms and saddles in the DFT code, from a learned potential's search, with the other methods as single points on those structures, scaled to their own lattices. They're at 0 K, with one defect in a small periodic cell. Each activation energy counts from the lowest state in its own cell, so an interface that binds the mover can have a higher one than the crystal and still carry more. H, B, C, N and O were made to travel only as interstitials. Guests weren't tried inside the liner or cap. This sort missed its lab check, of activation energies along wires' interfaces. Differences between liners or caps were off by 0.39 eV, or 128% of their measured size. Real liners and caps are often amorphous, and ours are crystals."], "members": [{"member": "coincidence interface of Cu(111) with N-terminated TiN(111)", "note": "For Re on a site, at the interface: in its lowest form the two sides have sheared by 0.5 Å, which one defect couldn't do to a wide interface, so its energy depends on the cell's coverage. For Re in place of Cu, with one Cu vacancy, at the interface: in this narrow cell it can travel through its periodic image, by a closed row of displaced atoms or by leaving a part of itself behind, which is no lone defect's route. Such forms, and the hops whose proposed paths do so, were set aside. For Re in place of Cu, with one Cu vacancy, at the interface: in its lowest form the two sides have sheared by 0.4 Å, which one defect couldn't do to a wide interface, so its energy depends on the cell's coverage.", "r²SCAN": -0.82, "PBEsol": -1.09, "RPBE": -1.15}, {"member": "coincidence interface of Cu(111) with N-terminated WC-type TaN(0001)", "note": "For Re in place of Cu, with one Cu vacancy, at the interface: in this narrow cell it can travel through its periodic image, by a closed row of displaced atoms or by leaving a part of itself behind, which is no lone defect's route. Such forms, and the hops whose proposed paths do so, were set aside. For Re in place of Cu, with one Cu vacancy, at the interface: in its lowest form the two sides have sheared by 0.4 Å, which one defect couldn't do to a wide interface, so its energy depends on the cell's coverage.", "r²SCAN": -0.93, "PBEsol": -1.01, "RPBE": -1.22}, {"member": "coincidence interface of Cu(111) with Si-terminated 3C-SiC(111)", "note": "For Re in place of Cu, with one Cu vacancy, at the interface: in this narrow cell it can travel through its periodic image, by a closed row of displaced atoms or by leaving a part of itself behind, which is no lone defect's route. Such forms, and the hops whose proposed paths do so, were set aside. ", "r²SCAN": -1.16, "PBEsol": -1.1, "RPBE": -1.02}, {"member": "coincidence interface of Cu(111) with Ta-terminated WC-type TaN(0001)", "note": "For Re in place of Cu, with one Cu vacancy, at the interface: its highest hop along [-101] moves 3 atoms at once, by 6.8 Å in all, in a cell only 8.8 Å wide, so its barrier may depend on that width. For Re as an interstitial, or on a site beside an interstitial Cu atom, at the interface: in this narrow cell its displaced atoms can form a row that closes on its own image, which is no lone defect. Such forms were set aside, with the hops whose proposed paths pass them, though one such form lies 1.77 eV lower in r²SCAN, at the relaxations' settings. For Re as an interstitial, or on a site beside an interstitial Cu atom, at the interface: the host can rebuild around it into a structure that is 1.69 eV lower in r²SCAN, at the relaxations' settings. That was set aside, so its forms here are only metastable, and a route through rebuilt ones might have a lower top.", "r²SCAN": -1.37, "PBEsol": -1.28, "RPBE": -1.34}, {"member": "coincidence interface of Cu(111) with Ti-terminated TiN(111)", "note": "For Re as an interstitial, or on a site beside an interstitial Cu atom, at the interface: in this narrow cell its displaced atoms can form a row that closes on its own image, which is no lone defect. Such forms were set aside, with the hops whose proposed paths pass them, though one such form lies 2.02 eV lower in r²SCAN, at the relaxations' settings. For Re as an interstitial, or on a site beside an interstitial Cu atom, at the interface: the host can rebuild around it into a structure that is 1.98 eV lower in r²SCAN, at the relaxations' settings. That was set aside, so its forms here are only metastable, and a route through rebuilt ones might have a lower top.", "r²SCAN": -1.17, "PBEsol": -1.05, "RPBE": -1.05}, {"member": "coincidence interface of Cu(111) with bcc Ta(110)", "note": "For Re in place of Cu, with one Cu vacancy, at the interface: in this narrow cell it can travel through its periodic image, by a closed row of displaced atoms or by leaving a part of itself behind, which is no lone defect's route. Such forms, and the hops whose proposed paths do so, were set aside. For Re in place of Cu, with one Cu vacancy, at the interface: at its highest point in either direction the two sides have sheared by 0.5 Å, which one defect couldn't do to a wide interface, so that barrier may depend on the cell's width.", "r²SCAN": -1.48, "PBEsol": -1.38, "RPBE": -1.43}, {"member": "coincidence interface of Cu(111) with β-Si3N4(0001)", "note": "For Re in place of Cu, with one Cu vacancy, at the interface: at its highest point in either direction the two sides have sheared by 0.4 Å, which one defect couldn't do to a wide interface, so that barrier may depend on the cell's width.", "r²SCAN": -0.49, "PBEsol": -0.42, "RPBE": -0.48}], "agreement": {"margin": 0.05, "all methods": {"on_each_member's_sign": {"agree": 7, "disagree": 0}, "on_each_pair's_order": {"agree": 15, "disagree": 5, "too_close_to_tell": 1}}, "PBEsol against r²SCAN": {"on_each_member's_sign": {"agree": 7, "disagree": 0}, "on_each_pair's_order": {"agree": 16, "disagree": 1, "too_close_to_tell": 4}, "mean_difference": 0.0129, "mean_absolute_difference_as_percent_of_the_mean_size": 10.6, "mean_absolute_difference_in_changes_between_members_as_percent_of_their_mean_size": 36.2}, "RPBE against r²SCAN": {"on_each_member's_sign": {"agree": 7, "disagree": 0}, "on_each_pair's_order": {"agree": 16, "disagree": 4, "too_close_to_tell": 1}, "mean_difference": -0.0386, "mean_absolute_difference_as_percent_of_the_mean_size": 13.1, "mean_absolute_difference_in_changes_between_members_as_percent_of_their_mean_size": 52.7}}}, {"quantity": "activation energy in the easiest direction less the perfect crystal's, in eV", "methods_and_checks": ["r²SCAN forms and saddles in the DFT code, from a learned potential's search, with the other methods as single points on those structures, scaled to their own lattices. They're at 0 K, with one defect in a small periodic cell. Each activation energy counts from the lowest state in its own cell, so an interface that binds the mover can have a higher one than the crystal and still carry more. H, B, C, N and O were made to travel only as interstitials. Guests weren't tried inside the liner or cap. This sort missed its lab check, of activation energies along wires' interfaces. Differences between liners or caps were off by 0.39 eV, or 128% of their measured size. Real liners and caps are often amorphous, and ours are crystals."], "members": [{"member": "coincidence interface of Cu(111) with N-terminated TiN(111)", "note": "For Re on a site, at the interface: in its lowest form the two sides have sheared by 0.5 Å, which one defect couldn't do to a wide interface, so its energy depends on the cell's coverage. For Re in place of Cu, with one Cu vacancy, at the interface: in this narrow cell it can travel through its periodic image, by a closed row of displaced atoms or by leaving a part of itself behind, which is no lone defect's route. Such forms, and the hops whose proposed paths do so, were set aside. For Re in place of Cu, with one Cu vacancy, at the interface: in its lowest form the two sides have sheared by 0.4 Å, which one defect couldn't do to a wide interface, so its energy depends on the cell's coverage.", "r²SCAN": -0.26, "PBEsol": -0.03, "RPBE": 0.03}, {"member": "coincidence interface of Cu(111) with N-terminated WC-type TaN(0001)", "note": "For Re in place of Cu, with one Cu vacancy, at the interface: in this narrow cell it can travel through its periodic image, by a closed row of displaced atoms or by leaving a part of itself behind, which is no lone defect's route. Such forms, and the hops whose proposed paths do so, were set aside. For Re in place of Cu, with one Cu vacancy, at the interface: in its lowest form the two sides have sheared by 0.4 Å, which one defect couldn't do to a wide interface, so its energy depends on the cell's coverage.", "r²SCAN": -0.26, "PBEsol": -0.13, "RPBE": -0.43}, {"member": "coincidence interface of Cu(111) with Si-terminated 3C-SiC(111)", "note": "For Re in place of Cu, with one Cu vacancy, at the interface: in this narrow cell it can travel through its periodic image, by a closed row of displaced atoms or by leaving a part of itself behind, which is no lone defect's route. Such forms, and the hops whose proposed paths do so, were set aside. ", "r²SCAN": 0.75, "PBEsol": 0.74, "RPBE": 0.71}, {"member": "coincidence interface of Cu(111) with Ta-terminated WC-type TaN(0001)", "note": "For Re in place of Cu, with one Cu vacancy, at the interface: its highest hop along [-101] moves 3 atoms at once, by 6.8 Å in all, in a cell only 8.8 Å wide, so its barrier may depend on that width. For Re as an interstitial, or on a site beside an interstitial Cu atom, at the interface: in this narrow cell its displaced atoms can form a row that closes on its own image, which is no lone defect. Such forms were set aside, with the hops whose proposed paths pass them, though one such form lies 1.77 eV lower in r²SCAN, at the relaxations' settings. For Re as an interstitial, or on a site beside an interstitial Cu atom, at the interface: the host can rebuild around it into a structure that is 1.69 eV lower in r²SCAN, at the relaxations' settings. That was set aside, so its forms here are only metastable, and a route through rebuilt ones might have a lower top.", "r²SCAN": -0.94, "PBEsol": -0.95, "RPBE": -0.88}, {"member": "coincidence interface of Cu(111) with Ti-terminated TiN(111)", "note": "For Re as an interstitial, or on a site beside an interstitial Cu atom, at the interface: in this narrow cell its displaced atoms can form a row that closes on its own image, which is no lone defect. Such forms were set aside, with the hops whose proposed paths pass them, though one such form lies 2.02 eV lower in r²SCAN, at the relaxations' settings. For Re as an interstitial, or on a site beside an interstitial Cu atom, at the interface: the host can rebuild around it into a structure that is 1.98 eV lower in r²SCAN, at the relaxations' settings. That was set aside, so its forms here are only metastable, and a route through rebuilt ones might have a lower top.", "r²SCAN": -0.74, "PBEsol": -0.77, "RPBE": -0.69}, {"member": "coincidence interface of Cu(111) with bcc Ta(110)", "note": "For Re in place of Cu, with one Cu vacancy, at the interface: in this narrow cell it can travel through its periodic image, by a closed row of displaced atoms or by leaving a part of itself behind, which is no lone defect's route. Such forms, and the hops whose proposed paths do so, were set aside. For Re in place of Cu, with one Cu vacancy, at the interface: at its highest point in either direction the two sides have sheared by 0.5 Å, which one defect couldn't do to a wide interface, so that barrier may depend on the cell's width.", "r²SCAN": -0.45, "PBEsol": -0.47, "RPBE": -0.43}, {"member": "coincidence interface of Cu(111) with β-Si3N4(0001)", "note": "For Re in place of Cu, with one Cu vacancy, at the interface: at its highest point in either direction the two sides have sheared by 0.4 Å, which one defect couldn't do to a wide interface, so that barrier may depend on the cell's width.", "r²SCAN": -0.28, "PBEsol": -0.34, "RPBE": -0.56}], "agreement": {"margin": 0.05, "all methods": {"on_each_member's_sign": {"agree": 6, "disagree": 0, "too_close_to_tell": 1}, "on_each_pair's_order": {"agree": 16, "disagree": 1, "too_close_to_tell": 4}}, "PBEsol against r²SCAN": {"on_each_member's_sign": {"agree": 6, "disagree": 0, "too_close_to_tell": 1}, "on_each_pair's_order": {"agree": 18, "disagree": 0, "too_close_to_tell": 3}, "mean_difference": 0.0329, "mean_absolute_difference_as_percent_of_the_mean_size": 13.3, "mean_absolute_difference_in_changes_between_members_as_percent_of_their_mean_size": 19.3}, "RPBE against r²SCAN": {"on_each_member's_sign": {"agree": 6, "disagree": 0, "too_close_to_tell": 1}, "on_each_pair's_order": {"agree": 16, "disagree": 1, "too_close_to_tell": 4}, "mean_difference": -0.01, "mean_absolute_difference_as_percent_of_the_mean_size": 24.7, "mean_absolute_difference_in_changes_between_members_as_percent_of_their_mean_size": 36.3}}}, {"quantity": "activation energy of that mover's dilute flux in the easiest direction less the perfect crystal's, in eV (with the segregation energy counted)", "methods_and_checks": ["r²SCAN forms and saddles in the DFT code, from a learned potential's search, with the other methods as single points on those structures, scaled to their own lattices. They're at 0 K, with one defect in a small periodic cell. Each activation energy counts from the lowest state in its own cell, so an interface that binds the mover can have a higher one than the crystal and still carry more. H, B, C, N and O were made to travel only as interstitials. Guests weren't tried inside the liner or cap. This sort missed its lab check, of activation energies along wires' interfaces. Differences between liners or caps were off by 0.39 eV, or 128% of their measured size. Real liners and caps are often amorphous, and ours are crystals."], "members": [{"member": "coincidence interface of Cu(111) with N-terminated TiN(111)", "note": "For Re on a site, at the interface: in its lowest form the two sides have sheared by 0.5 Å, which one defect couldn't do to a wide interface, so its energy depends on the cell's coverage. For Re in place of Cu, with one Cu vacancy, at the interface: in this narrow cell it can travel through its periodic image, by a closed row of displaced atoms or by leaving a part of itself behind, which is no lone defect's route. Such forms, and the hops whose proposed paths do so, were set aside. For Re in place of Cu, with one Cu vacancy, at the interface: in its lowest form the two sides have sheared by 0.4 Å, which one defect couldn't do to a wide interface, so its energy depends on the cell's coverage.", "r²SCAN": -1.08, "PBEsol": -1.12, "RPBE": -1.12}, {"member": "coincidence interface of Cu(111) with N-terminated WC-type TaN(0001)", "note": "For Re in place of Cu, with one Cu vacancy, at the interface: in this narrow cell it can travel through its periodic image, by a closed row of displaced atoms or by leaving a part of itself behind, which is no lone defect's route. Such forms, and the hops whose proposed paths do so, were set aside. For Re in place of Cu, with one Cu vacancy, at the interface: in its lowest form the two sides have sheared by 0.4 Å, which one defect couldn't do to a wide interface, so its energy depends on the cell's coverage.", "r²SCAN": -1.19, "PBEsol": -1.14, "RPBE": -1.65}, {"member": "coincidence interface of Cu(111) with Si-terminated 3C-SiC(111)", "note": "For Re in place of Cu, with one Cu vacancy, at the interface: in this narrow cell it can travel through its periodic image, by a closed row of displaced atoms or by leaving a part of itself behind, which is no lone defect's route. Such forms, and the hops whose proposed paths do so, were set aside. ", "r²SCAN": -0.4, "PBEsol": -0.37, "RPBE": -0.31}, {"member": "coincidence interface of Cu(111) with Ta-terminated WC-type TaN(0001)", "note": "For Re in place of Cu, with one Cu vacancy, at the interface: its highest hop along [-101] moves 3 atoms at once, by 6.8 Å in all, in a cell only 8.8 Å wide, so its barrier may depend on that width. For Re as an interstitial, or on a site beside an interstitial Cu atom, at the interface: in this narrow cell its displaced atoms can form a row that closes on its own image, which is no lone defect. Such forms were set aside, with the hops whose proposed paths pass them, though one such form lies 1.77 eV lower in r²SCAN, at the relaxations' settings. For Re as an interstitial, or on a site beside an interstitial Cu atom, at the interface: the host can rebuild around it into a structure that is 1.69 eV lower in r²SCAN, at the relaxations' settings. That was set aside, so its forms here are only metastable, and a route through rebuilt ones might have a lower top.", "r²SCAN": -2.3, "PBEsol": -2.22, "RPBE": -2.22}, {"member": "coincidence interface of Cu(111) with Ti-terminated TiN(111)", "note": "For Re as an interstitial, or on a site beside an interstitial Cu atom, at the interface: in this narrow cell its displaced atoms can form a row that closes on its own image, which is no lone defect. Such forms were set aside, with the hops whose proposed paths pass them, though one such form lies 2.02 eV lower in r²SCAN, at the relaxations' settings. For Re as an interstitial, or on a site beside an interstitial Cu atom, at the interface: the host can rebuild around it into a structure that is 1.98 eV lower in r²SCAN, at the relaxations' settings. That was set aside, so its forms here are only metastable, and a route through rebuilt ones might have a lower top.", "r²SCAN": -1.91, "PBEsol": -1.82, "RPBE": -1.74}, {"member": "coincidence interface of Cu(111) with bcc Ta(110)", "note": "For Re in place of Cu, with one Cu vacancy, at the interface: in this narrow cell it can travel through its periodic image, by a closed row of displaced atoms or by leaving a part of itself behind, which is no lone defect's route. Such forms, and the hops whose proposed paths do so, were set aside. For Re in place of Cu, with one Cu vacancy, at the interface: at its highest point in either direction the two sides have sheared by 0.5 Å, which one defect couldn't do to a wide interface, so that barrier may depend on the cell's width.", "r²SCAN": -1.93, "PBEsol": -1.85, "RPBE": -1.86}, {"member": "coincidence interface of Cu(111) with β-Si3N4(0001)", "note": "For Re in place of Cu, with one Cu vacancy, at the interface: at its highest point in either direction the two sides have sheared by 0.4 Å, which one defect couldn't do to a wide interface, so that barrier may depend on the cell's width.", "r²SCAN": -0.77, "PBEsol": -0.76, "RPBE": -1.05}], "agreement": {"margin": 0.05, "all methods": {"on_each_member's_sign": {"agree": 7, "disagree": 0}, "on_each_pair's_order": {"agree": 19, "disagree": 0, "too_close_to_tell": 2}}, "PBEsol against r²SCAN": {"on_each_member's_sign": {"agree": 7, "disagree": 0}, "on_each_pair's_order": {"agree": 19, "disagree": 0, "too_close_to_tell": 2}, "mean_difference": 0.0429, "mean_absolute_difference_as_percent_of_the_mean_size": 4.0, "mean_absolute_difference_in_changes_between_members_as_percent_of_their_mean_size": 6.6}, "RPBE against r²SCAN": {"on_each_member's_sign": {"agree": 7, "disagree": 0}, "on_each_pair's_order": {"agree": 20, "disagree": 0, "too_close_to_tell": 1}, "mean_difference": -0.0529, "mean_absolute_difference_as_percent_of_the_mean_size": 12.4, "mean_absolute_difference_in_changes_between_members_as_percent_of_their_mean_size": 31.1}}}]}